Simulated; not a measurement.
{"series": "Pairs of Ge on a site of Ga with a defect between the sites in wurtzite GaN, at the charge 0", "what_changes": "the partner", "about": "These values are gathered from the members' own records, and the series may have further members that aren't given here. A pair of members is compared in the methods that have both. The methods disagree on it if two put it in opposite orders, each by more than any stated margin, and it's otherwise too close to tell if one is within that margin. Signs are counted likewise. A percentage is null where the mean size is within the margin. Agreement between methods doesn't show that they're right.", "quantities": [{"quantity": "the relaxation volume, in Å³", "methods_and_checks": ["Plane-wave PAW DFT, from supercells' stresses, with each method on its own lattice. Against measurements, and as a share of their mean size, HSE06 missed the volumes of 12 dopants in Si, Ge, GaAs and diamond by 20% on average, the pressure shifts of 16 levels in Si, Ge, GaAs and InP by 19%, and the traceless dipoles of 6 defects in Si and diamond by 26%, with every clear sign right. Most of those levels' shifts are largely the band's own. No other host was checked, and so no oxide or nitride."], "members": [{"member": "an interstitial F", "HSE06": 6.5, "DD-r²SCAN": 6.4, "r²SCAN": 6.9}, {"member": "an interstitial H", "HSE06": 1.8, "DD-r²SCAN": 1.8, "r²SCAN": 2.1}, {"member": "an interstitial N", "HSE06": 10.9, "DD-r²SCAN": 10.8, "r²SCAN": 11.3}], "agreement": {"margin": 0.7, "all methods": {"on_each_member's_sign": {"agree": 3, "disagree": 0}, "on_each_pair's_order": {"agree": 3, "disagree": 0}}, "DD-r²SCAN against HSE06": {"on_each_member's_sign": {"agree": 3, "disagree": 0}, "on_each_pair's_order": {"agree": 3, "disagree": 0}, "mean_difference": -0.0667, "mean_absolute_difference_as_percent_of_the_mean_size": 1.0, "mean_absolute_difference_in_changes_between_members_as_percent_of_their_mean_size": 1.1}, "r²SCAN against HSE06": {"on_each_member's_sign": {"agree": 3, "disagree": 0}, "on_each_pair's_order": {"agree": 3, "disagree": 0}, "mean_difference": 0.367, "mean_absolute_difference_as_percent_of_the_mean_size": 5.7, "mean_absolute_difference_in_changes_between_members_as_percent_of_their_mean_size": 1.1}}}]}